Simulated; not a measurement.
{"formula": "Hf2Mn7", "space_group": "C2/m", "property": "Bader charges", "method": {"name": "r²SCAN, with Bader's analysis of the density", "program": "our DFT code", "known_error": "In our tests on over 100 crystals, our DFT code's and VASP's mean charges of an element differed by 0.01 e in the median, and by about 0.3 e at most, in perchlorates, where our DFT code's match a calculation with all the electrons."}, "notes": ["Sites are numbered by element in the order of the structure's list, and are given only where an element's atoms differ by 0.05 e or more.", "A Bader charge is not an oxidation state: in a salt it's usually smaller, and in an alloy it also counts how the atoms share the space.", "Our own script averages the atoms' charges, and gives any maximum of the density on a bond between two like atoms of a non-metal or metalloid to those atoms.", "Electrons between the atoms, as in an electride, count as an atom's unless the density has a maximum there.", "The values leave out spin–orbit coupling.", "The remaining notes are on the crystal's structure and ground state.", "r²SCAN can give a metal moments that are too large, or that the real one lacks, and can choose the wrong order.", "r²SCAN's large moments on Mn made several metals' volumes over 5% too large in our tests."], "caution": "The crystal's structure or ground state is in some doubt; see the notes after the results.", "structure": {"cell": {"a": 5.08, "b": 8.474, "c": 6.505, "beta": 103.86}, "sites": [["Hf", "4i", 0.425, 0, 0.7485], ["Mn", "2a", 0, 0, 0], ["Mn", "4e", 0.25, 0.25, 0], ["Mn", "8j", 0.1155, 0.1631, 0.35]], "relaxed_in": "r²SCAN", "starting_structure": "a guess, made by putting other elements into another crystal's structure, and relaxing or resizing it with learned potentials"}, "values": {"mean_charges_e": {"Hf": 1.29, "Mn": -0.37}, "charges_of_unlike_sites_e": {"Mn1": -0.47, "Mn2": -0.49, "Mn3": -0.28}, "mean_basin_volumes_Å3": {"Hf": 15.3, "Mn": 15.0}}, "ground_state": {"method": "r²SCAN", "program": "our DFT code", "energy_above_hull_meV_per_atom": 58, "magnetic_order": "ferrimagnetic", "kind_of_order_is_decided_in_this_method": false}, "notes_on_the_results": {"notes": ["The remaining notes are on the crystal's structure and ground state.", "Another structure of this formula, one built by analogy with a form of Hf₂Co₇, in space group Fmm2, lies 48 meV per atom below the crystal.", "The magnetic order is undecided, since the lowest states are too close to rank with confidence.", "In its magnetic order, a distortion shifts atoms by up to 0.06 Å, which is averaged out in the structure that is given."]}, "run_times": {"this_property": ["Our DFT code, r²SCAN single point with Bader charges (9 atoms, 640 k-points, spin-polarised): 70 s on 16 vCPUs (AMD EPYC)."]}}